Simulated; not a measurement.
{"reaction": "Hf(MeCp)2(CH3)2 + SiH(NH2)3 → HfH(MeCp)(CH3)2 + Si(NH2)3(cyclo[C(CH3)CHCHCHCH])", "site": "SiH(NH2)3 stands for a hydride on nitride. The surface is silicon nitride.", "what": "Exchange. It breaks Hf–C and Si–H, and makes Hf–H and Si–C.", "abbreviations": {"MeCp": "methylcyclopentadienyl, C6H7"}, "about": "In area-selective deposition, unwanted growth often starts at a few sites or flaws of the surface that should stay bare. This is one first reaction at such a site, of a precursor, a fragment of one, an inhibitor, a co-reactant or a by-product. The second reactant is a small molecule that stands for one site of a surface, and its other groups only cap the bonds that would go on into the solid. It's free in the gas, so it lacks the solid's stiffness, crowding and neighbouring sites, and a cap that bends round and binds can set a value or a trend. Each molecule is taken as a monomer, though some dimerise, as many of Al's do. The entropies and rates are those of two free molecules, so they don't give a chance of sticking to a surface. The reaction was listed by rule, so the same pair may react faster in another way, and its molecules may never have been made. A complex may be held by a cap, and needn't be the lowest. Formulas show which atoms were joined at the start, and no multiple bonds.", "method": {"program": "PySCF 2.15.1, in Gaussian basis sets with density fitting. Elements beyond Kr have scalar-relativistic core potentials, and lighter ones no relativity.", "search": "The learned potential OrbMol-v2 searched each molecule's shapes, conformers and spins. It sought the path from random guesses with the bonds half made, and by drawing the free molecules together, and followed each saddle down on both sides. Isomers of one complex are taken to interconvert freely.", "structures": "The lowest few forms of each molecule and the lowest path's saddles were relaxed in ωB97X-D3(BJ), in def2-TZVP with def2-SVP on C and H. So were that path's intermediates, and the reactants' complex and the deepest one where the potential binds them by over 34 kJ/mol, in one whole spin. That functional also gave the harmonic vibrations (by finite differences), the dipoles, the Mayer bond orders and the Hirshfeld charges, whose free atoms are spherical, spin-restricted Hartree–Fock ones.", "energies": "Single points on those structures in def2-TZVPD, with no counterpoise correction. ωB97M-V is the main method, and each molecule has the spin that is lowest in it. Open shells are unrestricted, and so is a singlet saddle, pair's complex or molecule with a partly filled d shell, where ωB97X-D3(BJ) finds that lower. Those states were tested for stability only in that functional, from which the others start. The d⁰ molecules of Cr, Ru and Os were tested too, unless a doubt says otherwise, but are taken as open shells only where all four functionals prefer that by 8 kJ/mol or more, since exact exchange favours it. Other singlet molecules are restricted and untested. r²SCAN has no exact exchange, and usually puts barriers too low. Spin–orbit coupling is left out, but for the levels of free O, OH and halogen atoms, which are from separate first-order PBE0 runs in our DFT code.", "thermal_terms": "Ideal gases at 1 bar, of rigid rotors with unscaled harmonic vibrations, each in one conformer. The entropy of modes under about 100 cm⁻¹ is damped by Grimme's formula. All the methods share these terms.", "rates": "Transition-state theory from the free reactants over each saddle, with Eckart's tunnelling. That is in series with their meeting, as hard spheres 5 Å across, and with the products' parting, by detailed balance with such a meeting (or for a single product, with its falling apart at kT/h). They're forward rates, in the limit of high pressure, with any complex in a steady state. An error of 10 kJ/mol changes one eightfold at 300 °C. The shared entropies' error can be tenfold too, and isn't in the spread."}, "known_errors": ["Against measurements on small molecules, ωB97M-V missed three of our five marks. Its reaction enthalpies are off by 7 kJ/mol on average (8%) in 27 cases with no transition metal, which passed, and by 20 (24%) in 14 with one, which missed. Its 16 rates of abstraction are off threefold on average, which passed. Its 12 other rates are off twentyfold, and their changes between like cases by 106%, which missed. The worst are its only two of transition metals: Ti(NMe2)4 with NH3 is ten million times too slow, for no known reason, and Fe(CO)4 with H2, which changes spin, 20,000 times too fast. Its 20 activation energies are off by 7 kJ/mol (42%), which missed. In that order CCSD(T), which lacks that Ti case, is off by 6%, 16%, elevenfold, eightfold and 21%. Four more cases have no calculated rate. Nearly all the rates are of silanes and germanes, and none is of Mo, W, Ru, Rh or Ir, nor of an exchange between centres, a silylation, an addition to an oxo or a transfer of O.", "In 47 random cases with a rate, most of them small, a separate search from other random starts gave one over ten times higher in 1 (2%), by 300,000 times, and over ten times lower in 2.", "DFT refines only the potential's lowest saddle for a stage, unless that fails. ", "No site's model was checked against a measurement on a surface. So a small difference between two sites may be chance."], "molecules": {"Hf(MeCp)2(CH3)2": {"spin": "singlet", "reacting_bonds": ["Hf–C 2.49 Å, order 0.36; summed over that group's 5 donor atoms, 1.62"], "charges_e": ["Hf +0.53"], "dipole_D": 1.94, "symmetry_number": 2}, "SiH(NH2)3": {"spin": "singlet", "reacting_bonds": ["Si–H 1.49 Å, order 0.95"], "charges_e": ["Si +0.42"], "dipole_D": 1.11, "symmetry_number": 1}, "HfH(MeCp)(CH3)2": {"spin": "singlet", "reacting_bonds": ["Hf–H 1.88 Å, order 0.97"], "charges_e": ["Hf +0.61"], "dipole_D": 1.97, "symmetry_number": 1}, "Si(NH2)3(cyclo[C(CH3)CHCHCHCH])": {"spin": "singlet", "reacting_bonds": ["Si–C 1.92 Å, order 0.86"], "charges_e": ["Si +0.45"], "dipole_D": 1.09, "symmetry_number": 1}}, "reaction_enthalpy_at_298_K_kJ_mol": {"ωB97M-V": 191.2, "PW6B95-D3(BJ)": 205.8, "PBE0-D3(BJ)": 186.6, "r²SCAN-D4": 185.5, "range": "20.3 kJ/mol, 11% of their mean size", "signs": "agree"}, "of_which_zero_point_kJ_mol": -16.1, "reaction_entropy_at_298_K_J_mol_K": 59.0, "ωB97M-V_reaction_free_energy_at_1_bar_kJ_mol": {"100 °C": 169.9, "200 °C": 165.1, "300 °C": 160.3, "400 °C": 155.6}, "paths": [{"whole_spin": "singlet", "tries": 224, "path": "The lowest found. A lower one may exist.", "stages": [{"saddle_between": "the reactants' complex and the products' complex, by descents on the potential, whose saddle is like this one", "imaginary_mode_cm-1": "119i", "enthalpy_over_the_free_reactants_at_298_K_kJ_mol": {"ωB97M-V": 162.5, "PW6B95-D3(BJ)": 150.4, "PBE0-D3(BJ)": 147.5, "r²SCAN-D4": 149.0, "range": "15.0 kJ/mol, 10% of their mean size", "signs": "agree"}, "of_which_zero_point_kJ_mol": 9.1, "entropy_at_298_K_J_mol_K": -214.2, "parting": ["Hf–C 2.77 Å, order 0.31; summed over that group's 5 donor atoms, 0.44", "Si–H 1.59 Å, order 0.57"], "forming": ["Hf–H 2.12 Å, order 0.36", "Si–C 2.18 Å, order 0.62"], "other_bonds_between_the_two": ["Hf–Si 2.97 Å, order 0.30", "Hf–N 2.30 Å, order 0.51"], "charge_on_the_first_reactants_atoms_e": -0.03, "structure_Å": "Hf 0.00 0.00 0.00; C 0.76 2.13 0.22; H 0.87 2.47 1.26; H -0.01 2.77 -0.24; H 1.70 2.37 -0.30; C -2.19 0.46 0.33; H -2.37 1.48 -0.04; H -2.90 -0.20 -0.19; H -2.45 0.45 1.40; C 1.84 -3.74 1.81; H 2.49 -3.83 2.69; H 1.45 -4.75 1.57; H 2.46 -3.42 0.97; C 0.69 -2.76 2.05; C -0.28 -2.58 0.97; H -0.04 -2.77 -0.08; C -1.55 -2.45 1.49; H -2.47 -2.29 0.93; C -1.46 -2.56 2.92; H -2.29 -2.46 3.62; C -0.14 -2.81 3.25; H 0.23 -2.97 4.27; C 2.86 0.29 -2.05; H 3.36 0.04 -3.00; H 3.00 1.36 -1.86; H 3.38 -0.27 -1.25; C 1.40 -0.06 -2.11; C 0.33 0.83 -2.37; H 0.42 1.90 -2.54; C -0.88 0.09 -2.36; H -1.88 0.49 -2.52; C -0.57 -1.26 -2.09; H -1.28 -2.08 -2.00; C 0.84 -1.35 -1.94; H 1.42 -2.26 -1.73; N 2.43 -1.38 3.74; H 2.14 -2.19 4.25; H 3.38 -1.11 3.96; Si 1.74 -0.86 2.24; H 1.75 -1.01 0.65; N 2.99 0.35 1.97; H 3.37 0.88 2.74; H 2.99 0.88 1.12; N 0.21 0.05 2.29; H 0.30 1.00 2.64; H -0.55 -0.42 2.77"}], "lowest_complexes_found": [{"what": "the products' complex", "enthalpy_over_the_free_reactants_at_298_K_kJ_mol": {"ωB97M-V": 87.3, "PW6B95-D3(BJ)": 99.4, "PBE0-D3(BJ)": 89.4, "r²SCAN-D4": 93.1, "range": "12.1 kJ/mol, 13% of their mean size", "signs": "agree"}, "entropy_at_298_K_J_mol_K": -188.5, "parting": ["Hf–C 4.50 Å, order 0.00", "Si–H 3.05 Å, order 0.00"], "forming": ["Hf–H 1.92 Å, order 0.98", "Si–C 1.90 Å, order 0.91"], "other_bonds_between_the_two": ["Hf–Si 3.11 Å, order 0.14", "Hf–N 2.47 Å, order 0.34", "Hf–N 2.42 Å, order 0.36"], "charge_on_the_first_reactants_atoms_e": -0.18}]}], "rates": {"°C": [100, 200, 300, 400], "log10_rate_constant_cm3_per_molecule_and_s": {"ωB97M-V": [-40.4, -35.5, -32.3, -30.0], "PW6B95-D3(BJ)": [-38.7, -34.2, -31.2, -29.1], "PBE0-D3(BJ)": [-38.3, -33.8, -30.9, -28.8], "r²SCAN-D4": [-38.5, -34.0, -31.0, -28.9], "range": [2.1, 1.7, 1.4, 1.2]}, "ωB97M-V_log10_chance_per_collision": [-30.9, -26.0, -22.8, -20.6], "ωB97M-V_limited_at_300_°C_by": "a saddle", "ωB97M-V_tunnelling_factor_at_the_highest_saddle": [1.0, 1.0, 1.0, 1.0]}, "doubts": ["Some of these results are doubtful; see the notes after them."], "notes_on_the_results": {"doubts": ["The highest saddle is also held by another of the model's groups (Hf–N 2.30 Å, order 0.51). Unless that is a neighbouring group of the site itself, a surface may not offer it, so the saddle may lie too low."]}, "run_times": ["search over shapes, conformers and spins, with the learned potential OrbMol-v2 (35 atoms): 327 s on 16 vCPUs (AMD EPYC).", "ωB97X-D3(BJ) relaxations and vibrations, and single points in four functionals, in PySCF (35 atoms): 4,568 s on 16 vCPUs (AMD EPYC).", "search over shapes, conformers and spins, with the learned potential OrbMol-v2, 3 runs (11 to 23 atoms): 30 to 88 s each on 4 vCPUs (AMD EPYC).", "ωB97X-D3(BJ) relaxations and vibrations, and single points in four functionals, in PySCF, 3 runs (11 to 23 atoms): 147 to 2,328 s each on 8 vCPUs (AMD EPYC).", "search for a reaction's path, with the learned potential OrbMol-v2 (46 atoms): 5,837 s on 16 vCPUs (AMD EPYC).", "ωB97X-D3(BJ) saddle search and vibrations, and single points in four functionals, in PySCF (46 atoms): 10,822 s on 32 vCPUs (AMD EPYC).", "ωB97X-D3(BJ) relaxation of a complex, its vibrations, and single points in four functionals, in PySCF (46 atoms): 12,955 s on 32 vCPUs (AMD EPYC).", "search for a reaction's path, with the learned potential OrbMol-v2 (46 atoms): 4,068 s on 32 vCPUs (AMD EPYC)."]}